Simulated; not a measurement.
{"series": "Core-level shifts of the host's atoms around a guest on a site of N next to S on a site of N in cubic BN", "what_changes": "the guest and the charge, and with them at times the shape or the kind of site", "about": "These values are gathered from the members' own records, and the series may have further members that aren't given here. A pair of members is compared in the methods that have both. The methods disagree on it if two put it in opposite orders, each by more than any stated margin, and it's otherwise too close to tell if one is within that margin. Signs are counted likewise. A percentage is null where the mean size is within the margin. Agreement between methods doesn't show that they're right.", "quantities": [{"quantity": "the B 1s shift of the defect's own B, or else of the one whose bonds it changes most, or if our count of bonds finds none, of the one within 5.5 Å that has the largest initial-state shift, against its own site in the perfect crystal (or, if it's on none, the mean of the sites), in eV", "methods_and_checks": ["Each is a ΔSCF shift in VASP, with a whole core hole, on r²SCAN's structure in a cell of 216 sites, and is positive for a higher binding energy. A small v is a vacancy. This method missed its lab check: r²SCAN's shifts of hosts' atoms were a mean 56% off those measured for the same bonds at surfaces, at interfaces and in films, mostly too large at charged defects and too small at neutral ones, and its shifts of guests were 89% off. That of Si–H in silicon had the wrong sign, and no metal's line was checked. In our test on one pair of gas molecules, the frozen core of this PAW file for B made the B 1s shift 7% larger than all-electron ΔSCF's in PySCF."], "members": [{"member": "C_N–S_N(0)", "note": "The B is on or near a site of its own, 1.5 Å from the nearest part of the defect, and has 1 C at 1.54 Å, 2 N at 1.55 Å and 1 S at 1.78 Å.", "r²SCAN": -1.39, "HSE06": -1.4, "PBEsol": -1.31}, {"member": "O_N–S_N(0)", "note": "The B is on or near a site of its own, 1.9 Å from the nearest part of the defect, and has 2 N at 1.51 Å, 1 B at 1.68 Å and 1 S at 1.92 Å.", "r²SCAN": -1.83, "HSE06": -1.82, "PBEsol": -1.69}, {"member": "S_N–S_N(0)", "note": "The B is on or near a site of its own, 1.7 Å from the nearest part of the defect, and has 2 N at 1.49 to 1.51 Å, 1 B at 1.64 Å and 2 S at 1.73 to 2.23 Å.", "r²SCAN": -2.58, "HSE06": -2.66, "PBEsol": -2.37}], "agreement": {"margin": 0.1, "all methods": {"on_each_member's_sign": {"agree": 3, "disagree": 0}, "on_each_pair's_order": {"agree": 3, "disagree": 0}}, "HSE06 against r²SCAN": {"on_each_member's_sign": {"agree": 3, "disagree": 0}, "on_each_pair's_order": {"agree": 3, "disagree": 0}, "mean_difference": -0.0267, "mean_absolute_difference_as_percent_of_the_mean_size": 1.7, "mean_absolute_difference_in_changes_between_members_as_percent_of_their_mean_size": 7.6}, "PBEsol against r²SCAN": {"on_each_member's_sign": {"agree": 3, "disagree": 0}, "on_each_pair's_order": {"agree": 3, "disagree": 0}, "mean_difference": 0.143, "mean_absolute_difference_as_percent_of_the_mean_size": 7.4, "mean_absolute_difference_in_changes_between_members_as_percent_of_their_mean_size": 10.9}}}]}